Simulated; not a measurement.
{"formula": "FrK5Br6", "space_group": "C2/m", "property": "effective masses", "method": {"name": "r²SCAN+rVV10 without spin–orbit coupling or phonons, as the bare bands' conductivity masses, averaged over each edge's carriers at 300 K", "program": "The DFT code and BoltzTraP2 26.3.1"}, "notes": ["A carrier's mass is the harmonic mean over directions.", "The distance to the next band is the least at one k-point, among the states within 0.1 eV of the edge.", "Spin–orbit coupling on its heavy atoms can change the masses markedly.", "The remaining notes are on the crystal's structure and ground state.", "Nearly all the compounds of Fr from which the hull is built are copies of like elements' compounds, so a missing competing phase is likelier than usual.", "The gap of a halide in r²SCAN+rVV10 is typically 25 to 35% too narrow, by our tests.", "With spin–orbit coupling a gap in r²SCAN+rVV10 is usually too narrow, so it needn't be nearer the real one than the gap without."], "caution": "Some of these results are doubtful; see the notes after them.", "structure": {"cell": {"a": 8.218, "b": 14.209, "c": 8.194, "beta": 109.66}, "sites": [["Fr", "2a", 0, 0, 0], ["K", "2d", 0, 0.5, 0.5], ["K", "4g", 0, 0.3321, 0], ["K", "4h", 0, 0.1615, 0.5], ["Br", "4i", 0.2671, 0, 0.739], ["Br", "8j", 0.2347, 0.3226, 0.7386]], "relaxed_in": "r²SCAN+rVV10", "starting_structure": "a guess, made by putting other elements into another crystal's structure, with its cell estimated from like compounds, by learned potentials and a fit to DFT's volumes"}, "values": {"electron_mass_mₑ": 0.38, "electron_density_of_states_mass_mₑ": 0.38, "effective_density_of_conduction_states_at_300_K_per_cm3": 5.8e+18, "conduction_bottom_at": "Γ", "distance_to_the_next_conduction_band_eV": 1.76, "hole_mass_mₑ": 4.8, "hole_masses_by_direction_mₑ": {"at 2° from [101]": 3.2, "along b": 4.7, "at 2° from [10−1]": 10}, "hole_density_of_states_mass_mₑ": 5.3, "effective_density_of_valence_states_at_300_K_per_cm3": 3e+20, "valence_top_at": "Γ", "distance_to_the_next_valence_band_eV": 0.0}, "ground_state": {"method": "r²SCAN+rVV10", "program": "dft", "energy_above_hull_meV_per_atom": 27, "magnetic_order": "none"}, "notes_on_the_results": {"on_the_method": {"known_error": "We have no test on bands as narrow as its holes', whose masses depend strongly on the functional, and whose real carriers often hop as small polarons, while in our tests the electrons' masses of 12 semiconductors were 8% off HSE06's."}}, "run_times": {"this_property": ["r²SCAN+rVV10 single point with band energies, 5 runs (12 atoms, 3×3×3 k-mesh): from 15 s (bands at 39 k-points) to 63 s (bands at 320 k-points) on 16 vCPUs (Intel Xeon), summing to 3.6 min.", "r²SCAN+rVV10 single point with band energies (12 atoms, 3×3×3 k-mesh, bands at 5 k-points): 50 s on 4 vCPUs (Intel Xeon).", "BoltzTraP2, band interpolation and Boltzmann transport (12 atoms, 13 bands, 387 irreducible k-points): 25 s on 4 vCPUs (AMD EPYC).", "Together these used 63 vCPU-minutes."]}}